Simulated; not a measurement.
{"series": "Adsorption of compounds of Hf on α-cristobalite SiO₂(101) with 4.9 F per nm²", "what_changes": "the ligands", "about": "These values are gathered from the members' own records, and the series may have further members that aren't given here. A pair of members is compared in the methods that have both. The methods disagree on it if two put it in opposite orders, each by more than any stated margin, and it's otherwise too close to tell if one is within that margin. Signs are counted likewise. A percentage is null where the mean size is within the margin. Agreement between methods doesn't show that they're right.", "quantities": [{"quantity": "adsorption energy, in eV", "methods_and_checks": ["Plane-wave PAW DFT, with one adsorbate in a periodic slab's cell. A learned potential proposed the poses, r²SCAN+rVV10 relaxed the best, and the other functionals took its lowest structure, which they relaxed again on metals and left as it was elsewhere, so another form may be lower in them. Each value is for the lowest structure found in which the adsorbate stays whole, counted from the clean slab and the free adsorbate, and is negative for binding. A member that reacted in every start, or in effect in its lowest structure, is missing. Reactions weren't searched for and no barrier was calculated, so a member with no remark on a lower product may be only metastable too. Members can also differ in their cell, as each one's coverage shows, and unlike surfaces in their slab's thickness and in how fully they're ended."], "members": [{"member": "HfCl4", "note": "0.6 per nm²; Hf bonded to the surface's F at 2.56 Å; its class is unchecked against measurements", "r²SCAN+rVV10": -0.45, "rev-vdW-DF2": -0.31, "RPBE-D3": -0.3, "HSE06-D3": -0.5, "ωB97M-V": -0.47}, {"member": "HfCp(NMe2)3", "note": "0.6 per nm²; no bond to the surface; its class is unchecked against measurements", "r²SCAN+rVV10": -0.65, "rev-vdW-DF2": -0.52, "RPBE-D3": -0.57, "HSE06-D3": -0.68, "ωB97M-V": -0.69}, {"member": "Hf(NEtMe)4", "note": "0.6 per nm²; Hf bonded to the surface's F at 2.26 Å; its class is unchecked against measurements", "r²SCAN+rVV10": -0.92, "rev-vdW-DF2": -0.63, "RPBE-D3": -0.49, "HSE06-D3": -0.83, "ωB97M-V": -1.02}], "agreement": {"margin": 0.05, "all methods": {"on_each_member's_sign": {"agree": 3, "disagree": 0}, "on_each_pair's_order": {"agree": 2, "disagree": 1}}, "rev-vdW-DF2 against r²SCAN+rVV10": {"on_each_member's_sign": {"agree": 3, "disagree": 0}, "on_each_pair's_order": {"agree": 3, "disagree": 0}, "mean_difference": 0.187, "mean_absolute_difference_as_percent_of_the_mean_size": 27.7, "mean_absolute_difference_in_changes_between_members_as_percent_of_their_mean_size": 34.0}, "RPBE-D3 against r²SCAN+rVV10": {"on_each_member's_sign": {"agree": 3, "disagree": 0}, "on_each_pair's_order": {"agree": 2, "disagree": 1}, "mean_difference": 0.22, "mean_absolute_difference_as_percent_of_the_mean_size": 32.7, "mean_absolute_difference_in_changes_between_members_as_percent_of_their_mean_size": 74.5}, "HSE06-D3 against r²SCAN+rVV10": {"on_each_member's_sign": {"agree": 3, "disagree": 0}, "on_each_pair's_order": {"agree": 3, "disagree": 0}, "mean_difference": 0.00333, "mean_absolute_difference_as_percent_of_the_mean_size": 8.4, "mean_absolute_difference_in_changes_between_members_as_percent_of_their_mean_size": 29.8}, "ωB97M-V against r²SCAN+rVV10": {"on_each_member's_sign": {"agree": 3, "disagree": 0}, "on_each_pair's_order": {"agree": 3, "disagree": 0}, "mean_difference": -0.0533, "mean_absolute_difference_as_percent_of_the_mean_size": 7.9, "mean_absolute_difference_in_changes_between_members_as_percent_of_their_mean_size": 17.0}}}]}